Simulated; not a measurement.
{"formula": "Pb4Pt2Sb2O13", "space_group": "Imm2", "property": "orbital make-up of the electronic states", "method": {"name": "r²SCAN, with Löwdin's projections of the states", "program": "our DFT code", "known_error": "In our tests on 61 crystals, our DFT code and VASP agreed within 0.05 eV on a centre and 1 point on a share nine times in ten, but another choice of orbitals often changes a share by 10 to 60% of itself, and typically moves a centre by 0.1 eV, or by 0.3 for an early metal's d and 0.7 for a metal's p."}, "notes": ["Our DFT code projects the states on free atoms' orbitals, made orthogonal by Löwdin's method, and our own script averages over energy, so counts and shares are approximate.", "A shell's centre is the mean energy of the middle 80% of its filled states, over all its element's atoms, and its marks are the means around their 10% and 90% points. Its count includes its share of the bonds, so a formally empty shell has one too.", "What a shell has below the lowest energy that is counted, as in the 2s bands of N, O and F, is left out, so its count can be short.", "Energies are from the valence-band top, and states are counted down to −12 eV, or −17 for Pb 6s and Sb 5s. A shell may have gaps between its marks, so its centre is a mean and needn't be a level. Weight in a distant band can pull a mark far out, and the centre too.", "The shares of the highest filled and the lowest empty state are means over any states that are degenerate with them. Those within 0.3 eV can differ, since a flatter band nearby can outweigh that state.", "The rest of the states lies in shells that aren't named, such as most elements' outer s, or in no orbital, as between the atoms. Most metals' empty p shells aren't projected on, so their neighbours' counts and shares take in part of that weight.", "These states are calculated without spin–orbit coupling, which would split Pb 6p, Pt 5d and Sb 5p.", "The remaining notes are on the crystal's structure and ground state.", "With spin–orbit coupling a gap in r²SCAN is usually too narrow, so it needn't be nearer the real one than the gap without."], "caution": "The crystal's structure or ground state is in some doubt; see the notes after the results.", "structure": {"cell": {"a": 7.415, "b": 7.461, "c": 10.4}, "sites": [["Pb", "4c", 0.2531, 0, 0], ["Pb", "4d", 0, 0.254, 0.257], ["Pt", "4c", 0.2517, 0, 0.5009], ["Sb", "4d", 0, 0.2505, 0.7508], ["O", "2a", 0, 0, 0.1266], ["O", "2a", 0, 0, 0.4198], ["O", "2a", 0, 0, 0.8216], ["O", "2b", 0, 0.5, 0.0798], ["O", "2b", 0, 0.5, 0.6822], ["O", "8e", 0.1947, 0.3013, 0.8765], ["O", "8e", 0.1988, 0.2021, 0.6265]], "relaxed_in": "r²SCAN", "starting_structure": "a guess, made by putting other elements into another crystal's structure, and relaxing or resizing it with learned potentials"}, "values": {"filled_shells": {"Pb 6s": {"electrons_per_atom": 1.8, "centre_eV": -6.8, "lower_mark_eV": -9.0, "upper_mark_eV": -1.6}, "Pb 6p": {"electrons_per_atom": 1.0, "centre_eV": -4.37, "lower_mark_eV": -7.3, "upper_mark_eV": -1.8}, "Pt 5d": {"electrons_per_atom": 7.6, "centre_eV": -4.4, "lower_mark_eV": -7.6, "upper_mark_eV": -1.2}, "Sb 5s": {"electrons_per_atom": 0.7, "centre_eV": -10.0, "lower_mark_eV": -11.0, "upper_mark_eV": -5.3}, "Sb 5p": {"electrons_per_atom": 1.1, "centre_eV": -6.73, "lower_mark_eV": -8.4, "upper_mark_eV": -3.8}, "O 2p": {"electrons_per_atom": 5.0, "centre_eV": -4.4, "lower_mark_eV": -7.9, "upper_mark_eV": -1.9}}, "shares_within_0.3_eV_of_the_valence_band_top_percent": {"O 2p": 57, "Pt 5d": 29, "Pb 6s": 8, "Pb 6p": 3, "Sb 5s": 1, "the rest": 3}, "shares_within_0.3_eV_of_the_conduction_band_bottom_percent": {"Pb 6p": 49, "O 2p": 14, "Pt 5d": 10, "Sb 5s": 5, "Pb 6s": 4, "Sb 5p": 2, "the rest": 17}, "shares_of_the_highest_filled_state_percent": {"O 2p": 58, "Pt 5d": 30, "Pb 6s": 8, "Pb 6p": 1, "Sb 5s": 1, "the rest": 2}, "shares_of_the_lowest_empty_state_percent": {"Pb 6p": 65, "O 2p": 6, "Pb 6s": 4, "Sb 5s": 4, "Sb 5p": 2, "Pt 5d": 1, "the rest": 19}}, "ground_state": {"method": "r²SCAN", "program": "our DFT code", "energy_above_hull_meV_per_atom": 0, "magnetic_order": "none"}, "notes_on_the_results": {"notes": ["The remaining notes are on the crystal's structure and ground state.", "In our tests on compounds of Rh, Ir, Pd, Pt or Au with oxygen or a halogen, so narrow a gap in r²SCAN was typically 45 to 65% narrower than HSE06's, which may itself be too wide."]}, "run_times": {"this_property": ["Our DFT code, r²SCAN single point with density of states (21 atoms, 6×6×6 k-mesh, 11×11×11 k-mesh for the density of states): 1.8 min on 16 vCPUs (Intel Xeon)."]}}